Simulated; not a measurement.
{"series": "Ordered monolayers: R–SH → RS* + H*; bare wurtzite ZnO(10-10); 4.47 molecules per nm²", "what_changes": "the tail", "about": "These values are gathered from the members' own records, and the series may have further members that aren't given here. A pair of members is compared in the methods that have both. The methods disagree on it if two put it in opposite orders, each by more than any stated margin, and it's otherwise too close to tell if one is within that margin. Signs are counted likewise. A percentage is null where the mean size is within the margin. Agreement between methods doesn't show that they're right.", "quantities": [{"quantity": "the energy of the equation, per molecule, in eV", "members": [{"member": "R = ethyl", "rev-vdW-DF2": -1.88, "r²SCAN+rVV10": -2.06, "optB88-vdW": -2.01, "BEEF-vdW": -1.62}, {"member": "R = butyl", "rev-vdW-DF2": -2.01, "r²SCAN+rVV10": -2.17, "optB88-vdW": -2.2, "BEEF-vdW": -1.76}, {"member": "R = octyl", "rev-vdW-DF2": -2.34, "r²SCAN+rVV10": -2.49, "optB88-vdW": -2.66, "BEEF-vdW": -2.05}, {"member": "R = 11-aminoundecyl", "rev-vdW-DF2": -2.72, "r²SCAN+rVV10": -2.9, "optB88-vdW": -3.17, "BEEF-vdW": -2.26}, {"member": "R = 11-hydroxyundecyl", "rev-vdW-DF2": -2.71, "r²SCAN+rVV10": -2.89, "optB88-vdW": -3.15, "BEEF-vdW": -2.23}, {"member": "R = undec-10-enyl", "rev-vdW-DF2": -2.54, "r²SCAN+rVV10": -2.71, "optB88-vdW": -2.96, "BEEF-vdW": -2.21}, {"member": "R = undecyl", "rev-vdW-DF2": -2.58, "r²SCAN+rVV10": -2.73, "optB88-vdW": -3.01, "BEEF-vdW": -2.2}, {"member": "R = dodecyl", "rev-vdW-DF2": -2.69, "r²SCAN+rVV10": -2.88, "optB88-vdW": -3.16, "BEEF-vdW": -2.23}, {"member": "R = octadecyl", "rev-vdW-DF2": -3.17, "r²SCAN+rVV10": -3.35, "optB88-vdW": -3.86, "BEEF-vdW": -2.62}], "agreement": {"margin": 0.1, "r²SCAN+rVV10 against rev-vdW-DF2": {"on_each_member's_sign": {"agree": 9, "disagree": 0}, "on_each_pair's_order": {"agree": 32, "disagree": 0, "too_close_to_tell": 4}, "mean_difference": -0.171, "mean_absolute_difference_as_percent_of_the_mean_size": 6.8, "mean_absolute_difference_in_changes_between_members_as_percent_of_their_mean_size": 3.7}, "optB88-vdW against rev-vdW-DF2": {"on_each_member's_sign": {"agree": 9, "disagree": 0}, "on_each_pair's_order": {"agree": 32, "disagree": 0, "too_close_to_tell": 4}, "mean_difference": -0.393, "mean_absolute_difference_as_percent_of_the_mean_size": 15.6, "mean_absolute_difference_in_changes_between_members_as_percent_of_their_mean_size": 41.1}, "BEEF-vdW against rev-vdW-DF2": {"on_each_member's_sign": {"agree": 9, "disagree": 0}, "on_each_pair's_order": {"agree": 26, "disagree": 0, "too_close_to_tell": 10}, "mean_difference": 0.384, "mean_absolute_difference_as_percent_of_the_mean_size": 15.3, "mean_absolute_difference_in_changes_between_members_as_percent_of_their_mean_size": 28.5}}}, {"quantity": "the change of work function, in eV"}]}